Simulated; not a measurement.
{"title": "Cl dissolved in HfB₂, between its sites and at its vacancies", "series": ["Cl in conducting borides, oxides and phosphides, at vacancies", "Cl in conducting borides, oxides and phosphides, between the sites", "Light impurities in HfB₂, at B vacancies", "Light impurities in HfB₂, at Hf vacancies", "Light impurities in HfB₂, between the sites"], "method": "Plane-wave PAW DFT in VASP 6.6.1, in a neutral periodic cell of the ideal crystal, of fixed size, with no spin–orbit coupling. The supercells have no spin, though PBEsol tested the guest's main structures for a moment. The learned potentials PET-OMat-S 1.0 and PET-MAD-S 1.6 proposed structures and shaped the optimiser's steps, and give none of the values. r²SCAN relaxed them with quicker settings: a coarse 2×2×2 k-mesh, a smearing of 0.2 eV, a cutoff of 400 eV, and softer PAW datasets, some with fewer semicore shells. Those also gave the guest's force constants, by central differences with the host held still. Its final energies are single points at 500 eV, with the recommended or harder datasets, on a 5×5×4 mesh in the coarse mesh's density (Harris's energy), extrapolated from a smearing of 0.1 eV to none. For those each structure was given any symmetry that it had within 0.1 Å, and stretched to those datasets' lattice, which was relaxed at 800 eV. r²SCAN+rVV10, PBEsol and RPBE gave single points at those structures on the coarse mesh, stretched to each one's own lattice (for r²SCAN+rVV10 only to first order, by the pressure), and take r²SCAN's correction for the mesh and its force constants. Each relaxed its own gases and elements.", "search": "Each potential relaxed the guest from starts all over the crystal and within 2.8 Å of each vacancy, and shook the lowest forms. Forms with a neighbour of another element in the vacancy, and the guest at that neighbour's site, were also sought. r²SCAN screened the unlike low ones by single points, and relaxed the likeliest. A lower form can be missed, and the guest meets no other defect or guest. Twenty random cases were searched again, harder and from another seed but with the same potentials. They gave no lower interstitial, and one trap that was 0.04 eV lower. ", "definitions": "A solution energy is that of putting one guest atom in the crystal, in the lowest form found, and is positive where that costs energy. It's static unless it has the zero-point energies, of the guest and the gas alone. At a vacancy the guest may take the empty site or lie beside it, and the removed atom joins its own pure element (α-rhombohedral B; hexagonal close-packed Hf), so those energies are lower in a crystal that is poor in that element, and the sites are not for one equilibrium. A binding energy is that gained when an interstitial guest meets a vacancy that is already there. A solubility is the guests per host atom in equilibrium with 1 bar of each named gas, for an ideal gas and guests that don't meet. Above about −2 it only says how far the guest's activity must fall for the solution to be dilute, and any compound that the guest forms with the host would cap it. Values at a temperature count the guest's own harmonic vibrations and its equivalent places, but not the host's vibrations, expansion, melting or changes of phase, which can be worth a decade or two. A relaxation volume is the defect's swelling of the crystal at a fixed shape: the rise in the cell's pressure times its volume, over the bulk modulus for an even scaling of the perfect crystal. A free crystal's can differ much where the crystal is anisotropic or its atoms shift under pressure, and a small one even in sign. The strain energy is roughly what the even swelling would release, and hasn't been taken off.", "known_errors": "We found no sound measurement for this sort of guest and host, so these values are unchecked. In tests, a still finer mesh moved solution and binding energies by up to 0.07 eV (6%) in eight cases, harder datasets at 600 eV by up to 0.04 eV (1%) in six, and a self-consistent density moved five solution energies by up to 0.03 eV (1%). Seventeen metals' vacancies were within 3% of a second program's. The fine mesh's own correction can be 0.6 eV (20 to 60%), so the other methods, which borrow it, aren't wholly independent. The cell's size wasn't tested. Relaxation volumes come from the coarse mesh, and were up to 12% off for five interstitials, and probably about 20% for copper's vacancy, though one doubtful test gave 50%.", "host": {"name": "HfB₂", "structure": "AlB₂ type", "space_group": "P6/mmm (191)", "r²SCAN lattice constants, Å": [3.136, 3.136, 3.481], "r²SCAN bulk modulus, under a uniform stretch with no relaxation, GPa": 262, "supercell": "192 sites, about 13 Å or more from their images", "formation energy, eV per atom": {"r²SCAN": -1.09, "r²SCAN+rVV10": -1.11, "PBEsol": -1.08, "RPBE": -0.98}, "r²SCAN mean Bader charges, e": {"Hf": 1.64, "B": -0.82}}, "forms": {"as an interstitial": {"solution energy, eV": {"from Cl₂ gas": {"static": {"r²SCAN": 12.32, "r²SCAN+rVV10": 12.2, "PBEsol": 11.87, "RPBE": 12.14}, "with zero-point energies": {"r²SCAN": 12.41, "r²SCAN+rVV10": 12.29, "PBEsol": 11.95, "RPBE": 12.23}}, "from HCl, leaving H₂": {"static": {"r²SCAN": 13.3, "r²SCAN+rVV10": 13.17, "PBEsol": 12.8, "RPBE": 13.05}, "with zero-point energies": {"r²SCAN": 13.35, "r²SCAN+rVV10": 13.22, "PBEsol": 12.85, "RPBE": 13.11}}}, "agreement": "r²SCAN, r²SCAN+rVV10, PBEsol and RPBE put the static solution energy from Cl₂ gas from 11.87 to 12.32 eV, a spread of 4% of r²SCAN's value.", "log₁₀ of the solubility in this form": {"under Cl₂": {"100 °C": {"r²SCAN": -172.3, "r²SCAN+rVV10": -170.7, "PBEsol": -166.1, "RPBE": -169.9}, "400 °C": {"r²SCAN": -97.8, "r²SCAN+rVV10": -96.9, "PBEsol": -94.3, "RPBE": -96.5}, "800 °C": {"r²SCAN": -63.2, "r²SCAN+rVV10": -62.6, "PBEsol": -61.0, "RPBE": -62.4}}, "under HCl and H₂": {"100 °C": {"r²SCAN": -185.6, "r²SCAN+rVV10": -183.9, "PBEsol": -178.9, "RPBE": -182.3}, "400 °C": {"r²SCAN": -105.3, "r²SCAN+rVV10": -104.4, "PBEsol": -101.6, "RPBE": -103.6}, "800 °C": {"r²SCAN": -68.1, "r²SCAN+rVV10": -67.5, "PBEsol": -65.7, "RPBE": -66.9}}}, "r²SCAN's lowest form": {"form": "The guest lies 1.08 Å from the nearest site, which is one of B.", "guest's nearest atoms' distances, Å": {"B": [1.65, 1.65]}, "guest's Bader charge, e": -1.48, "guest's Bader volume, Å³": 13.1, "quanta of the guest's vibrations, meV": [60, 67, 76], "relaxation volume, Å³": 23.9, "strain energy of the fixed cell, eV": 0.25, "atoms around the guest (x y z from it, Å)": "B 0.00 -1.42 -0.84; B 0.00 1.42 -0.84; Hf -1.76 0.00 1.38; Hf 1.76 0.00 1.38; B -1.61 1.95 -0.63; B 1.61 -1.95 -0.63; B 1.61 1.95 -0.63; B -1.61 -1.95 -0.63; Hf -1.58 0.00 -2.39; Hf 1.58 0.00 -2.39; Hf 0.00 2.76 1.17; Hf 0.00 -2.76 1.17; B 0.00 -0.91 2.92; B 0.00 0.91 2.92; B -3.10 -0.91 -0.59; B -3.10 0.91 -0.59; B 3.10 -0.91 -0.59; B 3.10 0.91 -0.59"}, "other low forms": [{"static energy over that form, eV": {"r²SCAN": 0.22, "r²SCAN+rVV10": 0.2, "PBEsol": 0.11, "RPBE": 0.2}, "in r²SCAN": {"form": "The guest lies 1.28 Å from the nearest site, which is one of B.", "guest's nearest atoms' distances, Å": {"B": [1.7], "Hf": [2.2, 2.2, 2.2]}, "guest's Bader charge, e": -1.12, "guest's Bader volume, Å³": 12.3, "quanta of the guest's vibrations, meV": [61, 69, 69], "relaxation volume, Å³": 24.1, "strain energy of the fixed cell, eV": 0.25, "atoms around the guest (x y z from it, Å)": "B 0.00 0.00 1.70; Hf -1.84 -1.06 -0.57; Hf 0.00 2.12 -0.57; Hf 1.84 -1.06 -0.57; B 0.00 0.00 -2.38; B -1.66 0.96 1.48; B 0.00 -1.92 1.48; B 1.66 0.96 1.48; B -1.57 0.91 -2.23; B 0.00 -1.82 -2.23; B 1.57 0.91 -2.23; B -1.58 2.72 1.31; B -3.15 0.00 1.31; B 1.57 -2.73 1.31; B 3.15 0.00 1.31; B -1.57 -2.73 1.31; B 1.58 2.72 1.31"}}]}, "at the B vacancy": {"lone vacancy's formation energy, eV": {"r²SCAN": 2.89, "r²SCAN+rVV10": 2.96, "PBEsol": 3.05, "RPBE": 2.72}, "solution energy, with the making of the vacancy, eV": {"from Cl₂ gas": {"static": {"r²SCAN": 9.09, "r²SCAN+rVV10": 8.95, "PBEsol": 8.59, "RPBE": 9.04}, "with zero-point energies": {"r²SCAN": 9.14, "r²SCAN+rVV10": 9.0, "PBEsol": 8.64, "RPBE": 9.09}}, "from HCl, leaving H₂": {"static": {"r²SCAN": 10.07, "r²SCAN+rVV10": 9.92, "PBEsol": 9.53, "RPBE": 9.95}, "with zero-point energies": {"r²SCAN": 10.08, "r²SCAN+rVV10": 9.93, "PBEsol": 9.55, "RPBE": 9.97}}}, "binding energy, eV": {"static": {"r²SCAN": 6.12, "r²SCAN+rVV10": 6.21, "PBEsol": 6.32, "RPBE": 5.82}, "with zero-point energies": {"r²SCAN": 6.15, "r²SCAN+rVV10": 6.25, "PBEsol": 6.36, "RPBE": 5.86}}, "agreement": "r²SCAN, r²SCAN+rVV10, PBEsol and RPBE put the static binding energy from 5.82 to 6.32 eV, a spread of 8% of r²SCAN's value.", "log₁₀ of the vacancies per host atom that would trap half of the guests": {"100 °C": {"r²SCAN": -83.5, "r²SCAN+rVV10": -84.8, "PBEsol": -86.2, "RPBE": -79.5}, "400 °C": {"r²SCAN": -46.6, "r²SCAN+rVV10": -47.3, "PBEsol": -48.1, "RPBE": -44.4}, "800 °C": {"r²SCAN": -29.5, "r²SCAN+rVV10": -29.9, "PBEsol": -30.4, "RPBE": -28.1}}, "in r²SCAN": {"form": "The guest is on a site of B, 0.48 Å from its centre.", "guest's nearest atoms' distances, Å": {"B": [1.75]}, "guest's Bader charge, e": -1.15, "guest's Bader volume, Å³": 13.6, "quanta of the guest's vibrations, meV": [39, 40, 48], "relaxation volume, Å³": 13.7, "strain energy of the fixed cell, eV": 0.08, "atoms around the guest (x y z from it, Å)": "B 1.52 -0.88 0.00; B -2.24 -0.72 0.00; B -0.50 2.30 0.00; Hf 1.19 1.18 1.78; Hf -0.43 -1.62 1.78; Hf 1.19 1.18 -1.78; Hf -0.43 -1.62 -1.78; B 2.82 0.22 0.00; B 1.22 -2.55 0.00; Hf -2.03 1.17 1.72; Hf -2.03 1.17 -1.72; B -2.01 -2.46 0.00; B 1.13 2.97 0.00; B -0.41 -3.37 0.00; B 2.71 2.04 0.00; B -0.42 0.24 -3.45; B -0.42 0.24 3.45"}}, "at the Hf vacancy": {"lone vacancy's formation energy, eV": {"r²SCAN": 4.68, "r²SCAN+rVV10": 4.87, "PBEsol": 5.1, "RPBE": 4.36}, "solution energy, with the making of the vacancy, eV": {"from Cl₂ gas": {"static": {"r²SCAN": 9.43, "r²SCAN+rVV10": 9.34, "PBEsol": 9.12, "RPBE": 9.2}, "with zero-point energies": {"r²SCAN": 9.47, "r²SCAN+rVV10": 9.38, "PBEsol": 9.15, "RPBE": 9.24}}, "from HCl, leaving H₂": {"static": {"r²SCAN": 10.4, "r²SCAN+rVV10": 10.31, "PBEsol": 10.05, "RPBE": 10.11}, "with zero-point energies": {"r²SCAN": 10.41, "r²SCAN+rVV10": 10.31, "PBEsol": 10.06, "RPBE": 10.12}}}, "binding energy, eV": {"static": {"r²SCAN": 7.57, "r²SCAN+rVV10": 7.73, "PBEsol": 7.85, "RPBE": 7.31}, "with zero-point energies": {"r²SCAN": 7.62, "r²SCAN+rVV10": 7.78, "PBEsol": 7.9, "RPBE": 7.35}}, "agreement": "r²SCAN, r²SCAN+rVV10, PBEsol and RPBE put the static binding energy from 7.31 to 7.85 eV, a spread of 7% of r²SCAN's value.", "log₁₀ of the vacancies per host atom that would trap half of the guests": {"100 °C": {"r²SCAN": -103.7, "r²SCAN+rVV10": -105.9, "PBEsol": -107.5, "RPBE": -100.1}, "400 °C": {"r²SCAN": -58.0, "r²SCAN+rVV10": -59.2, "PBEsol": -60.1, "RPBE": -56.0}, "800 °C": {"r²SCAN": -36.8, "r²SCAN+rVV10": -37.6, "PBEsol": -38.1, "RPBE": -35.6}}, "in r²SCAN": {"form": "The guest lies 0.84 Å from the nearest site, which is one of Hf. Site with no atom of its own within 0.7 Å: Hf (0.8 Å from the guest).", "guest's nearest atoms' distances, Å": {"B": [1.96, 2.37, 2.4, 2.4], "Hf": [2.46, 2.46]}, "guest's Bader charge, e": -0.66, "guest's Bader volume, Å³": 14.3, "quanta of the guest's vibrations, meV": [34, 34, 39], "relaxation volume, Å³": 6.0, "strain energy of the fixed cell, eV": 0.02, "atoms around the guest (x y z from it, Å)": "B -0.81 -0.47 1.72; B -0.88 -0.51 -2.14; B -0.86 1.42 1.74; B 0.80 -1.45 1.74; Hf -0.83 -2.31 -0.19; Hf -2.41 0.43 -0.19; B -0.87 1.34 -2.03; B 0.73 -1.42 -2.03; B 0.71 2.23 1.61; B 2.28 -0.50 1.61; B 0.70 2.20 -1.91; B 2.25 -0.50 -1.91; B 2.26 1.30 1.59; B -2.40 -1.38 1.58; B 2.25 1.30 -1.90; Hf -0.84 3.12 -0.16; Hf 2.28 -2.29 -0.16; B -2.41 -1.39 -1.94; Hf 0.73 0.42 3.37"}}}, "run_times": ["a perfect crystal, relaxed in r²SCAN in VASP, 4 runs (2 to 12 atoms): 81 to 417 s each on 32 vCPUs (AMD EPYC, Intel Xeon).", "a perfect crystal, relaxed in PBEsol in VASP, 3 runs (2 to 12 atoms): 150 to 209 s each on 32 vCPUs (AMD EPYC, Intel Xeon).", "a perfect crystal, relaxed in RPBE in VASP, 3 runs (2 to 12 atoms): 75 to 324 s each on 32 vCPUs (AMD EPYC, Intel Xeon).", "a perfect crystal, relaxed in r²SCAN+rVV10 in VASP, 3 runs (2 to 12 atoms): 158 to 400 s each on 32 vCPUs (AMD EPYC, Intel Xeon).", "a reference gas, relaxed in r²SCAN in VASP, with its vibrations, 3 runs (2 atoms): 197 to 272 s each on 16 vCPUs (AMD EPYC).", "a reference gas, relaxed in PBEsol in VASP, with its vibrations, 3 runs (2 atoms): 118 to 195 s each on 16 vCPUs (AMD EPYC).", "a reference gas, relaxed in RPBE in VASP, with its vibrations, 3 runs (2 atoms): 90 to 118 s each on 16 vCPUs (AMD EPYC).", "a reference gas, relaxed in r²SCAN+rVV10 in VASP, with its vibrations, 3 runs (2 atoms): 550 to 918 s each on 16 vCPUs (AMD EPYC).", "single points in r²SCAN and r²SCAN+rVV10 in VASP, with Bader charges by critic2, and r²SCAN's levels on the fine mesh, 8 runs (191 to 193 atoms): 2,492 to 7,844 s each on 32 vCPUs (AMD EPYC, Intel Xeon).", "a PBEsol single point in VASP, on the coarse mesh, 8 runs (191 to 193 atoms): 970 to 2,496 s each on 16 vCPUs (AMD EPYC, Intel Xeon).", "a RPBE single point in VASP, on the coarse mesh, 8 runs (191 to 193 atoms): 1,360 to 2,333 s each on 16 vCPUs (AMD EPYC, Intel Xeon).", "a search for forms and paths with the learned potential PET-OMat-S 1.0, which only proposes structures (193 atoms): 2,718 s on 8 vCPUs (AMD EPYC).", "a search for forms and paths with the learned potential PET-MAD-S 1.6, which only proposes structures (193 atoms): 4,688 s on 8 vCPUs (AMD EPYC).", "the choice of the next runs, with any further paths from the learned potential PET-OMat-S 1.0, 3 runs: 2 to 3 s each on 4 vCPUs (AMD EPYC, Intel Xeon).", "a r²SCAN single point in VASP, to screen a proposed structure, 10 runs (193 atoms): 1,358 to 4,133 s each on 16 vCPUs (AMD EPYC, Intel Xeon).", "a r²SCAN relaxation in VASP, with the guest's force constants, 4 runs (192 to 193 atoms): 2,952 to 5,556 s each on 32 vCPUs (AMD EPYC, Intel Xeon).", "a r²SCAN search for a saddle in VASP, with the guest's force constants and a descent to its ends (193 atoms): 4,736 s on 32 vCPUs (Intel Xeon).", "PBEsol single points in VASP, with and without spin, 4 runs (192 to 193 atoms): 1,846 to 3,478 s each on 16 vCPUs (AMD EPYC, Intel Xeon).", "a search for single sites' forms with the learned potential PET-MAD-S 1.6, which only proposes structures, 2 runs (191 atoms): 711 to 998 s each on 4 vCPUs (AMD EPYC, Intel Xeon).", "a search for single sites' forms with the learned potential PET-OMat-S 1.0, which only proposes structures, 2 runs (191 atoms): 763 to 863 s each on 4 vCPUs (AMD EPYC).", "a r²SCAN relaxation in VASP, 2 runs (191 atoms): 2,466 to 2,544 s each on 32 vCPUs (AMD EPYC).", "a search for the guest's forms at a vacancy with the learned potential PET-OMat-S 1.0, which only proposes structures, 4 runs (192 atoms): 312 to 409 s each on 8 vCPUs (AMD EPYC).", "a search for the guest's forms at a vacancy with the learned potential PET-MAD-S 1.6, which only proposes structures, 2 runs (192 atoms): 476 to 554 s each on 8 vCPUs (AMD EPYC)."]}